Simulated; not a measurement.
{"property": "local vibrational modes of a defect", "host": "4H-SiC", "formula": "SiC", "defect": "Mg on a site of Si paired with an interstitial O", "symbol": "Mg_Si–O_i", "charge": "-1", "space_group_of_the_host": "P6_3mc", "series": ["Local modes of an interstitial O paired with another defect, in 4H-SiC", "Local modes of Mg_Si–O_i in 4H-SiC, by charge", "Local modes of Mg_Si–O_i(-1) across hosts"], "method": "Every value is calculated by DFT, and not measured, in the plane-wave PAW program VASP 6.6.1, and is in the meta-GGA r²SCAN unless it's under another method's name. The cell has 96 sites, on the lattice of r²SCAN in our DFT code, with one mean-value k-point, a cutoff of 500 eV and the PAW files C_GW_new, Mg, O_GW_new and Si. Its charge has a uniform background, and its forces no correction for that. Each run began with a rough one in PBEsol, from neutral atoms, whose mismatch in charge can set off a BRMIX warning there. The form and spin that it starts from were the lowest at this charge in HSE06, in a search of many sites, shapes and spins in our DFT code, on an earlier build, in which this charge is stable for some Fermi levels. That leaves out states whose carrier spreads into the host's bands. Such a search misses a lower form in about 4% of cases. r²SCAN relaxed that start, and moved the light atom (O#1) by ±0.02 Å along three axes. The other force constants began as the perfect supercell's in r²SCAN, with guessed springs for new bonds. Those that a local mode needs were then calculated, by further moves along it, until at least 95% of it lay along calculated moves. That analysis is by our own code. To compare methods, the screened hybrid HSE06 and the GGAs PBEsol and RPBE were each set to relax the defect in that cell, and to move it there along the highest of those modes, up to three (only the highest of a degenerate set), allowing for a small change in their shape. All keep that one lattice. Each method's own would change its values. There is no dispersion term, spin–orbit coupling, temperature or zero-point expansion of the lattice.", "lab_check": "For modes of heavier atoms, r²SCAN passed a check against 45 measured lines in semiconductors, with none in an oxide. It found no mode for one. Its harmonic values of the rest were 2.0% off on average and 9% at worst, and its changes between defects in one host were 8% off, with the right sign in 269 of the 270 that were over 3%. HSE06 was about 2% off, and PBEsol and RPBE 3 to 4% too low. Over both H and heavier atoms, 45 isotope shifts were 4.6% off. Most of the measured lines were read in abstracts, reviews and tables, and no mode in a gap of the host's bands was among them.", "known_error": "In 95 defects in oxides, nitrides and other crystals with wide gaps, a cell of about twice this size changed local modes by 0.5% on average and 2.6% at most, but for one that relaxed otherwise. A 2×2×2 k-mesh changed those of about 120 defects by 0.2% on average and 3% at most. Harder PAW files at 950 eV changed 115 defects' modes by 0.5% on average and 7% at most. Moving every atom changed three defects' by at most 0.2%. A mode near a band's edge can count as local in one cell and not in another, and one can be missed if it's weakly localised, above all in a gap, or if it lies mostly on a displaced neighbour. Under 1,000 cm⁻¹ HSE06's values, which come from its forces, are now and then rough. ", "definitions": "A local mode here lies outside the perfect crystal's phonon bands (over 1% above their top, or in a gap and 2.5% clear of them), and has at least 30% of its kinetic energy on the light atoms and their neighbours. The defect's other atoms may have modes of their own, which are given apart, and only where they were calculated and lie over 2% above the bands. The point group is that of the atoms within about 3 Å of the defect, to 0.05 Å. Modes that it makes degenerate are given as one, at their mean, since the cell's shape and its k-points can split them, and can lower the point group too. Wavenumbers are harmonic unless they're called anharmonic, and are for each element's commonest isotope. Whether a mode shows in infrared absorption or Raman scattering isn't calculated. A light atom's force constants and own wavenumbers are with every other atom held, along its three principal axes, and aren't lines of a spectrum. Its quartiles are those of the wavenumbers among which its kinetic energy along that axis is shared once all atoms move. Inside the host's bands these are rough, since they rest mostly on the perfect crystal's force constants, and are no sharp lines. A small v is a vacancy.", "structure_in_r²SCAN": {"shape": "One O lies 0.85 Å from a 4-fold site of C, with 1 C at 1.36 Å, 1 Si at 1.63 Å and 1 Mg at 1.93 Å. One Mg lies on a 4-fold site of Si, with 1 O at 1.93 Å and 4 C at 2.05 to 2.33 Å. Those two atoms are 1.93 Å apart. Of the host's other atoms, these have drawn apart: Si–C from 1.90 to 2.63 Å.", "point_group": "Cs", "atoms_Å": {"O#1": "0.000 0.000 0.000", "C#2": "-0.002 -0.894 1.024", "Si#3": "-0.002 -0.438 -1.570", "Mg#4": "-0.001 1.417 1.309", "Si#5": "-1.654 -1.526 1.409", "Si#6": "1.652 -1.525 1.409"}, "largest_force_left_eV/Å": 0.005}, "electrons_in_r²SCAN": {"net_spin_μB": 1, "moments_in_the_atoms'_spheres_μB": {"O#1": 0.08, "C#2": 0.4}, "least_gap_within_one_spin_at_the_k_point_eV": 1.74, "energies_of_other_net_spins_above_it_unrelaxed_eV": {"3 μB": 2.71}}, "top_of_the_host's_phonon_bands_in_r²SCAN": "956 cm⁻¹, from the force constants of a perfect cell of 160 sites. Those lack the long-range field of the longest longitudinal optical waves, which may lie higher, or in a gap. Without that field a gap among the optical bands can also close, and a mode in it then isn't listed.", "local_modes": [{"r²SCAN_wavenumber_cm⁻¹": 1286, "degeneracy": 1, "lies": "35% above the host's phonon bands", "motion": "It mainly stretches C#2–O#1.", "shares_of_its_kinetic_energy": {"C#2": 0.5, "O#1": 0.48}, "moves_for_a_longest_of_1": {"O#1": "0.00 0.38 -0.76", "C#2": "-0.01 -0.68 0.73", "Si#3": "0.00 0.05 0.07"}, "changes_of_bonds_with_those_moves": {"O#1–C#2": 1.82, "O#1–Si#3": -0.71, "O#1–Mg#4": 0.27}, "direction_of_O#1's_move": "27° from the c axis", "isotopes_in_r²SCAN": [{"change": "¹⁸O in place of ¹⁶O at O#1", "wavenumber_cm⁻¹": 1253, "shift_cm⁻¹": -33.8}, {"change": "¹³C in place of ¹²C at C#2", "wavenumber_cm⁻¹": 1262, "shift_cm⁻¹": -24.5}], "by_method_cm⁻¹": {"r²SCAN": 1286, "HSE06": 1336, "PBEsol": 1269, "RPBE": 1255}, "methods'_range_as_%_of_their_mean": 6.4}, {"r²SCAN_wavenumber_cm⁻¹": 1014, "degeneracy": 1, "lies": "6% above the host's phonon bands", "motion": "It's mostly a motion of other atoms, with under a tenth of its kinetic energy on O#1.", "shares_of_its_kinetic_energy": {"C#2": 0.76, "Si#5": 0.1, "Si#6": 0.1}, "moves_for_a_longest_of_1": {"C#2": "-1.00 0.00 0.00", "Si#5": "0.23 0.05 -0.03", "Si#6": "0.23 -0.05 0.02"}, "isotopes_in_r²SCAN": [{"change": "¹³C in place of ¹²C at C#2", "wavenumber_cm⁻¹": 984, "shift_cm⁻¹": -29.7}], "by_method_cm⁻¹": {"r²SCAN": 1014, "HSE06": 1017, "PBEsol": 992, "RPBE": 1001}, "methods'_range_as_%_of_their_mean": 2.5}], "light_atoms_in_r²SCAN": [{"atom": "O#1", "neighbours_Å": {"C#2": 1.36, "Si#3": 1.629, "Mg#4": 1.929}, "principal_axes": [{"axis": "0.00 -0.27 0.96", "force_constant_eV/Å²": 58.1, "own_wavenumber_cm⁻¹": 994, "quartiles_cm⁻¹": [570, 920, 1290]}, {"axis": "0.00 0.96 0.27", "force_constant_eV/Å²": 24.1, "own_wavenumber_cm⁻¹": 640, "quartiles_cm⁻¹": [360, 560, 870]}, {"axis": "1.00 0.00 0.00", "force_constant_eV/Å²": 4.55, "own_wavenumber_cm⁻¹": 278, "quartiles_cm⁻¹": [190, 200, 320]}]}], "bonds_by_method_Å": {"O#1–C#2": {"r²SCAN": 1.36, "HSE06": 1.349, "PBEsol": 1.358, "RPBE": 1.366}}, "host_crystal": {"primitive_cell_Å": ["3.0779 0.0000 0.0000", "-1.5390 2.6655 0.0000", "0.0000 0.0000 10.0772"], "supercell_matrices": {"96 sites": [[4, 2, 0], [-2, 2, 0], [1, 2, 1]]}}, "run_times": ["r²SCAN relaxation, force constants and local modes, in VASP, in the small cell (97 atoms): 2,667 s on 16 vCPUs (AMD EPYC).", "HSE06 relaxation and displacements, in VASP, in the small cell (97 atoms): 2,198 s on 32 vCPUs (AMD EPYC).", "PBEsol relaxation and displacements, in VASP, in the small cell (97 atoms): 791 s on 16 vCPUs (AMD EPYC).", "RPBE relaxation and displacements, in VASP, in the small cell (97 atoms): 606 s on 16 vCPUs (AMD EPYC).", "r²SCAN single point at another spin, in VASP, in the small cell (97 atoms): 231 s on 16 vCPUs (AMD EPYC)."]}